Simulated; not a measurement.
{"formula": "La3IrIn3Sn2", "space_group": "P-62m", "property": "orbital make-up of the electronic states", "method": {"name": "r²SCAN, with Löwdin's projections of the states", "program": "our DFT code", "known_error": "In our tests on 61 crystals, our DFT code and VASP agreed within 0.05 eV on a centre and 1 point on a share nine times in ten, but another choice of orbitals often changes a share by 10 to 60% of itself, and typically moves a centre by 0.1 eV, or by 0.3 for an early metal's d and 0.7 for a metal's p."}, "notes": ["Our DFT code projects the states on free atoms' orbitals, made orthogonal by Löwdin's method, and our own script averages over energy, so counts and shares are approximate.", "A shell's centre is the mean energy of the middle 80% of its filled states, over all its element's atoms, and its marks are the means around their 10% and 90% points. Its count includes its share of the bonds, so a formally empty shell has one too.", "Energies are from the Fermi level, and states are counted down to −12 eV, or −17 for La 5d, In 5s, In 5p, Sn 5s and Sn 5p. A shell may have gaps between its marks, so its centre is a mean and needn't be a level. Weight in a distant band can pull a mark far out, and the centre too.", "Densities of states are of both spins, and are converged to about 5%, except beside narrow peaks and in dips. Those at the Fermi level are averaged over about 0.1 eV, so beside a steep edge they take in its tail.", "The rest of the states lies in shells that aren't named, such as most elements' outer s, or in no orbital, as between the atoms. Most metals' empty p shells aren't projected on, so their neighbours' counts and shares take in part of that weight.", "The d shell of La is wide enough to take in part of the neighbours' states, so its weight in the filled states and at the Fermi level can be too high.", "The f shell of La is empty in the free atom, so its count is mixed in from other states, and its weight in the filled states and at the Fermi level depends much on the projection.", "These states are calculated without spin–orbit coupling, which would split In 5p, Ir 5d and Sn 5p."], "structure": {"cell": {"a": 7.777, "c": 4.609}, "sites": [["La", "3f", 0.389, 0, 0], ["Ir", "1a", 0, 0, 0], ["In", "3g", 0.7718, 0, 0.5], ["Sn", "2d", "1/3", "2/3", 0.5]], "relaxed_in": "r²SCAN", "starting_structure": "a guess, made by putting other elements into another crystal's structure, and relaxing or resizing it with learned potentials"}, "values": {"filled_shells": {"La 5d": {"electrons_per_atom": 2.2, "centre_eV": -2.32, "lower_mark_eV": -6.5, "upper_mark_eV": -0.5}, "La 4f": {"electrons_per_atom": 0.2, "centre_eV": -1.85, "lower_mark_eV": -4.2, "upper_mark_eV": -0.4}, "Ir 5d": {"electrons_per_atom": 8.0, "centre_eV": -2.6, "lower_mark_eV": -3.8, "upper_mark_eV": -1.6}, "In 5s": {"electrons_per_atom": 1.1, "centre_eV": -6.05, "lower_mark_eV": -8.5, "upper_mark_eV": -2.4}, "In 5p": {"electrons_per_atom": 2.0, "centre_eV": -3.1, "lower_mark_eV": -7.3, "upper_mark_eV": -0.8}, "Sn 5s": {"electrons_per_atom": 1.3, "centre_eV": -7.62, "lower_mark_eV": -8.7, "upper_mark_eV": -4.5}, "Sn 5p": {"electrons_per_atom": 2.8, "centre_eV": -2.32, "lower_mark_eV": -5.1, "upper_mark_eV": -1.1}}, "states_at_the_fermi_level_per_eV_per_atom": 0.26, "mean_states_per_eV_per_atom_in_ranges_from_the_fermi_level": {"−1.5 to 0 eV": 0.45, "−0.3 to 0 eV": 0.27, "0 to 0.3 eV": 0.45, "0 to 1.5 eV": 0.76}, "shares_at_the_fermi_level_percent": {"La 5d": 59, "In 5p": 15, "Sn 5p": 7, "Ir 5d": 6, "La 4f": 6, "In 5s": 2, "Sn 5s": 1, "the rest": 5}, "states_at_the_fermi_level_per_eV_per_atom_of_its_element": {"La 5d": 0.47, "La 4f": 0.046, "Ir 5d": 0.15, "In 5s": 0.013, "In 5p": 0.12, "Sn 5s": 0.009, "Sn 5p": 0.085}}, "ground_state": {"method": "r²SCAN", "program": "our DFT code", "energy_above_hull_meV_per_atom": 0, "magnetic_order": "none"}, "notes_on_the_results": {"notes": ["Within 1.5 eV of the Fermi level the density of states, per eV and atom and averaged over about 0.1 eV, is highest (1.44) at +1.45 eV. Within 1.5 eV of the Fermi level it is lowest (0.24) at −0.35 eV."]}, "run_times": {"this_property": ["Our DFT code, r²SCAN single point with density of states (9 atoms, 288 k-points, 1,400-point k-mesh for the density of states): 38 s on 16 vCPUs (AMD EPYC)."]}}